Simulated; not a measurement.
{"formula": "RaO", "space_group": "Fm-3m", "property": "effective masses", "method": {"name": "r²SCAN without spin–orbit coupling or phonons, as the bare bands' conductivity masses, averaged over each edge's carriers at 300 K", "program": "The DFT code and BoltzTraP2 26.3.1", "known_error": "In our tests against HSE06 with spin–orbit coupling, r²SCAN's mean masses were 8% off for the electrons of 12 semiconductors and 13% off for the holes of nine, which were mostly too light."}, "notes": ["The distance to the next band is the least at one k-point, among the states within 0.1 eV of the edge.", "Spin–orbit coupling on its heavy atoms can change the masses markedly.", "The remaining notes are on the crystal's structure and ground state.", "Nearly all the compounds of Ra from which the hull is built are copies of like elements' compounds, so a missing competing phase is likelier than usual.", "The gap in r²SCAN is typically 20 to 30% too narrow, by our tests.", "With spin–orbit coupling a gap in r²SCAN is usually too narrow, so it needn't be nearer the real one than the gap without."], "values": {"electron_mass_mₑ": 0.5, "electron_density_of_states_mass_mₑ": 1.2, "effective_density_of_conduction_states_at_300_K_per_cm3": 3.2e+19, "conduction_bottom_at": "X", "distance_to_the_next_conduction_band_eV": 3.77, "hole_mass_mₑ": 0.94, "hole_density_of_states_mass_mₑ": 3.4, "effective_density_of_valence_states_at_300_K_per_cm3": 1.6e+20, "valence_top_at": "X", "distance_to_the_next_valence_band_eV": 0.25}, "structure": {"cell": {"a": 5.731}, "sites": [["Ra", "4a", 0, 0, 0], ["O", "4b", 0.5, 0.5, 0.5]], "relaxed_in": "r²SCAN", "starting_structure": "a guess, made by putting other elements into another crystal's structure, with its cell estimated from like compounds, by learned potentials and a fit to DFT's volumes"}, "ground_state": {"method": "r²SCAN", "program": "dft", "energy_above_hull_meV_per_atom": 0, "magnetic_order": "none"}, "run_times": {"this_property": ["r²SCAN single point with band energies, 6 runs (2 atoms, 6×6×6 k-mesh): from 3 s (bands at 47 k-points) to 6 s (bands at 320 k-points) on 4 vCPUs (Intel Xeon), summing to 25 s.", "BoltzTraP2, band interpolation and Boltzmann transport (2 atoms, 4 bands, 606 irreducible k-points): 40 s on 4 vCPUs (Intel Xeon).", "Together these used 4.3 vCPU-minutes."]}}